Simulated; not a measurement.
{"film": "amorphous In–Ga–Zn oxide (In:Ga:Zn = 4:1:1)", "defect": "one Cl in place of an O", "series": "Cl atoms in place of O in amorphous In–Ga–Zn oxide (In:Ga:Zn = 4:1:1), from site to site", "method": "Plane-wave PAW DFT in our DFT code, at the one k-point (¼, ¼, ¼) and at the film's own fixed lattice. r²SCAN found the structures, with the middle of a smooth cutoff at 330 eV in the searches and then at 540 eV. HSE06, DD-PBE0 and HISS are single points at those structures, at 510 eV. DD-PBE0 has 1/ε∞ = 0.257 of exact exchange, by the film's calculated ε∞, and HISS is a double range-separated hybrid. An even number of electrons was relaxed without spin, and then tested for a lower magnetic state in r²SCAN, but not in the hybrids. \"HSE06, relaxed\" is no single point, but has each structure converged again in HSE06. At each charge DFT relaxed starting structures about the site. Where a first round of those gave a form of the wanted sort, with an even number of electrons, a learned potential proposed more. The lowest form of that sort was taken, which needn't be the lowest in the cell. Where hops were searched, it then settled, step by step, into any lower minimum that it reaches with its charge kept, either over less than 0.2 eV or, if that minimum is no hop away, by a way no higher than its lowest hop. The film wasn't annealed about it. At +1 it's the ion Cl⁻ at the chosen O's site, or within 2.5 Å of it. At −1, r²SCAN searched for a form that traps two further electrons on metals, of which one lies within 4.2 Å of that site or of the ion. Where there is none, or the level (+1/−1) lies over the conduction edge, it's a shallow donor as far as this search shows, and any such trap is at most metastable. Its starts had the ion at or beside its site, so that form and level are for an ion that has had no time to diffuse away. Parting into a neutral vacancy and a distant ion is often lower, and is estimated apart, where both were calculated. That adds the vacancy's formation energy to that of the added ion that is its cell's lowest in r²SCAN, with no interaction or barrier. Charge 0 wasn't searched, since all three traps of one electron that we tested gave it to the band in a larger cell. A hop moves the defect by over 1.5 Å, or changes which anions are bonded to each other. It keeps its charge all the way, and in r²SCAN has a barrier back of at least 0.15 eV. Ways on which the charge leaves for a band weren't aimed at, and don't count. A move of under 2.5 Å counts only if the ion both loses a metal and gains one. Changing places with an O was hardly searched. A hop may only cross the void that it's in, and leaving that can take several times as much, so the lowest doesn't show how mobile it is. Its hops were aimed at places between the film's atoms. Most leave its own site vacant, though an O may move in. Those by way of a second vacancy, which may be far lower, weren't searched. A hop's barrier is r²SCAN's highest saddle over the start, with no zero-point energy or correction for images. Where it has several, those within 0.1 eV of that one were tested too, and some lower ones, as where its prefactor is large. Its rate adds the waiting time over any of them that lengthens the wait by a quarter or more in some method. An untested one may still be the slowest. A rate is along that one way, and counts no time in any minimum but the start. A hop's end may fall further. A single hop may be undone, so these aren't the activation energies of diffusion. Climbing-image nudged elastic bands (NEBs) ran towards the likeliest neighbouring minima. A saddle was sought at each hump, and any that converged was relaxed down both sides, until saddles, or NEBs with no hump, joined the two ends, or a few rounds had run. The lowest hops found are given, with each sort of end in turn. Rates are from harmonic transition-state theory with quantum modes and no thermal expansion, times Skodje and Truhlar's tunnelling factor for a parabolic barrier. A prefactor is one saddle's rate divided by exp(−barrier/kT), so it includes the zero-point energy, which the barrier leaves out. Every method's rate has r²SCAN's prefactor, in which any other mode within 15 cm⁻¹ of zero counts as 15. The modes are the whole cell's, at the lower cutoff. Structures and charges are r²SCAN's. A way that was still unjoined after a few rounds of NEBs was dropped, unless those put it under every joined hop, in which case more were run. In, Ga and Zn count as bonded to O, F or N within 2.65, 2.35 and 2.5 Å, and to Cl within 0.35 more. Two anions are bonded within 2.1 Å, or 2.3 with Cl. A metal's count of O leaves out an added O₂. Its bond to O is broken or made if it passes that length by 0.15 Å on both sides.", "film's_making": "The film is modelled by 7 cubic, periodic and stoichiometric cells of 174 atoms, with no surface and no hydrogen of their own. A learned potential cooled each from a melt, at 10 K/ps from 1,900 to 700 K, at no pressure. 1 more of this film's cells was dropped for beginning to crystallise. r²SCAN relaxed the cells to zero pressure, though a cube keeps a shear stress of about 1 GPa, and aged them: it put a vacancy (neutral, and +2) or a proton at each O, or a hydride beside each metal atom, relaxed, undid that and relaxed again, and kept any form that was over 0.04 eV lower with no O–O or metal–metal bond. A wider search can still find lower ones. A sputtered or ALD film isn't made so, and its structure may differ.", "known_errors": "At 14 sites of seven such defects in two compositions, r²SCAN's search was repeated with about twice the starts and paths. Two, of F and Cl in an O's place, found lower starts and hadn't ended. Of the others' 14 lowest barriers, eight stayed within 0.05 eV, and six fell, by 3 to 23%, so a lower hop is often missed. Converged again in cells four times as large, in r²SCAN at the lower cutoff, 13 barriers moved by 0.06 eV (root mean square; 4% of their mean), and one of them by about 20%. Another, which moves 26 atoms, didn't converge there. At the same structures, 94 r²SCAN barriers, none of them O₂'s, differed in VASP by 0.05 eV (root mean square; 4% of their mean), and the oxide ion's by 9%. Against the RPA at the same structures, 131 barriers of F, Cl, N₂ and the oxide ion differed by 8% in r²SCAN, 4% in HSE06, 5% in DD-PBE0 and 14% in HISS (root mean squares, over their mean of 1.3 eV). These defects' prefactors weren't tested, and nor was the harmonic approximation.", "lab_check": "We know of no measured barrier or rate that is surely this defect's, so these values are unchecked.", "cell": {"atoms": "In48 Ga12 Zn12 O102", "side_Å": 13.18, "film's_density_g/cm³": 6.37}, "site": "cell 3, site 166 (In2GaZn), an O that was chosen at random, apart from its cell's others", "charges": [{"charge": "+1", "start": {"it_is": "a chloride ion", "its_anions": [{"atom": "Cl", "its_metals_(and_how_many_O_each_has)": "Zn at 2.68 Å (4 O), In at 2.71 Å (5 O), In at 2.73 Å (5 O)", "Bader_charge_e": -0.7}]}, "search": "36 relaxations at neighbouring places, 40 NEBs and 29 saddles, some of which may be the same", "hops": [{"hop": "Cl shifts within its site", "its_move_Å": 1.94, "its_metals": {"kept": "Zn", "lost": "In2", "gained": "In3"}, "from_its_site_at_the_start_and_the_end_Å": [1.5, 1.4], "an_O_ends_within_1_Å_of_where_it_was": false, "saddles_on_the_way": 6, "film's_change": {"furthest_move": "In by 3.05 Å", "move_over_0.5_Å": "6 In, 24 O, 1 Cl, 2 Zn and 2 Ga", "bonds_broken": "17 In–O and 5 Zn–O", "bonds_made": "18 In–O and 6 Zn–O"}, "saddle": {"its_unstable_mode_moves_most": "O", "its_anions": [{"atom": "Cl", "its_metals_(and_how_many_O_each_has)": "Zn at 2.49 Å (4 O), In at 2.51 Å (5 O), In at 2.58 Å (4 O)", "Bader_charge_e": -0.66}], "moving_O's_metals": "Zn at 1.93 Å (4 O), In at 2.12 Å (5 O), In at 2.25 Å (5 O)", "atoms_within_3.5_Å_of_the_moving_O_xyz": "O 0.00 0.00 0.00; Zn -0.38 1.20 1.47; In 0.47 -1.61 -1.30; In -0.19 1.61 -1.56; In -0.90 -1.96 1.68; O -0.85 2.64 0.16; O 0.65 0.01 -2.74; O 2.15 -0.03 1.86; O -0.63 -0.30 2.88; O -0.77 -2.89 -0.17; In 2.80 1.30 0.36; Cl -2.27 0.33 -2.14; O 2.24 -2.28 -0.31; O 1.95 2.22 -1.38; Ga 2.31 -1.84 1.48", "imaginary_wavenumber_cm⁻¹": 72}, "end": {"it_is": "a chloride ion", "its_anions": [{"atom": "Cl", "its_metals_(and_how_many_O_each_has)": "Zn at 2.62 Å (4 O), In at 2.66 Å (5 O), In at 2.68 Å (4 O), In at 2.69 Å (5 O)", "Bader_charge_e": -0.66}]}, "end_over_the_start_eV": {"r²SCAN": 0.43, "HSE06": 0.57, "DD-PBE0": 0.59, "HISS": 0.8, "HSE06, relaxed": 0.57}, "barrier_eV": {"r²SCAN": 1.08, "HSE06": 1.27, "DD-PBE0": 1.29, "HISS": 1.57, "HSE06, relaxed": 1.26}, "barrier's_range_across_methods": {"eV": 0.48, "percent_of_their_mean": 37}, "repeats": [{"method": "Exact exchange with RPA correlation in our DFT code, on r²SCAN's orbitals, with a screening cutoff of 200 eV and at the same k-point and structures. The program warns of so coarse a mesh, but in one InGaZnO₄ cell a 2×2×2 one moved a level and two barriers of vacancies or H by under 0.01 eV (about 1% of a barrier).", "barrier_eV": 1.21}, {"method": "r²SCAN in VASP 6.6.1, with its usual PAW potentials (In_d, Ga_d, Zn, O and Cl), at 600 eV and at the same k-point and structures. Where a filled level lies within 0.5 eV of the conduction edge, the lower of a singlet and a triplet is taken. A charged cell's PBEsol start warns of BRMIX, as it begins from neutral atoms.", "barrier_eV": 1.01}], "zero-point_change_eV": -0.09, "rates": {"100 °C": {"prefactor_THz": 430.0, "log10_of_the_rate_per_second": {"r²SCAN": 0.0, "HSE06": -2.6, "DD-PBE0": -2.7, "HISS": -6.6, "HSE06, relaxed": -2.4}, "range_in_decades": 6.5}, "250 °C": {"prefactor_THz": 290.0, "log10_of_the_rate_per_second": {"r²SCAN": 4.0, "HSE06": 2.2, "DD-PBE0": 2.1, "HISS": -0.6, "HSE06, relaxed": 2.3}, "range_in_decades": 4.7}, "400 °C": {"prefactor_THz": 250.0, "log10_of_the_rate_per_second": {"r²SCAN": 6.3, "HSE06": 4.9, "DD-PBE0": 4.8, "HISS": 2.7, "HSE06, relaxed": 4.9}, "range_in_decades": 3.6}}, "notes": ["Much of the cell rearranges on the way, so its barrier and prefactor may depend strongly on the cell's size."]}], "barriers_of_the_other_hops_that_were_found,_in_r²SCAN_at_the_lower_cutoff_eV": [1.54, 2.23, 2.55, 3.4, 3.64], "notes": ["While its hops were searched, it settled 0.15 eV under the first search's lowest form, in r²SCAN, and they start from there.", "r²SCAN's search also met a minimum 0.17 eV under the start, with the defect 4.6 Å away and 16 of the atoms moved by over 0.5 Å. That may be a gain of the film's own."]}], "note_on_the_runs": "A run of rough relaxations has up to four, with the time of all and the steps of the longest.", "run_times": ["rough r²SCAN relaxations of a search, in our DFT code, 10 runs (174 atoms): 360 to 2,285 s each on 4 vCPUs (AMD EPYC, Intel Xeon).", "rough r²SCAN bands, with their saddles and descents, in our DFT code, 40 runs (174 atoms): 270 to 8,520 s each on 4 vCPUs (AMD EPYC, Intel Xeon).", "r²SCAN saddle search and single point, in our DFT code (174 atoms): 225 s on 8 vCPUs (AMD EPYC).", "single points in HSE06, DD-PBE0, HISS, with the search for lower states, in our DFT code, 2 runs (174 atoms): 43 s each on one H100.", "HSE06 saddle search and single point, in our DFT code (174 atoms): 45 s on one H100.", "r²SCAN relaxation and single point, in our DFT code (174 atoms): 435 s on 8 vCPUs (Intel Xeon).", "HSE06 relaxation and single point, in our DFT code (174 atoms): 31 s on one H100.", "the whole cell's rough r²SCAN force constants, by finite differences, in our DFT code, 2 runs (174 atoms): 216 to 237 s each on one H100.", "single point with r²SCAN, then the RPA, in our DFT code, 2 runs (174 atoms): 318 to 322 s each on one H100."]}